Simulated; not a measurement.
{"reaction": "Cu(iPr-amd) + Cl → Cu(CH3CH(CH2)NC(CH3)NCH(CH3)CH3) + HCl", "what": "Abstraction in the gas: Cl takes H from C.", "abbreviations": {"iPr-amd": "N,N'-diisopropylacetamidinate, C8H17N2"}, "about": "One reaction of two uncharged molecules in the gas. The first is a precursor for atomic layer or chemical vapour deposition, a fragment of one or the product of its earlier exchanges, and the other a co-reactant, etchant, by-product or radical that it may meet. Such reactions run where doses overlap, and are only analogues of those on a surface. The reaction was listed by rule, so the same pair may react faster in another way, and its molecules may never have been made. Each is taken as a monomer, though some, such as BH3 and many of Al's, dimerise. Formulas show which atoms are joined, and no multiple bonds.", "method": {"program": "PySCF 2.15.1, in Gaussian basis sets with density fitting. Elements beyond Kr have scalar-relativistic core potentials, and lighter ones no relativity.", "search": "The learned potential OrbMol-v2 searched each molecule's shapes, conformers and spins. It sought the path from random guesses with the bonds half made, and by drawing the free molecules together, and followed each saddle down on both sides. Isomers of one complex are taken to interconvert freely.", "structures": "The lowest few forms of each molecule and the lowest path's saddles were relaxed in ωB97X-D3(BJ), in def2-TZVP with def2-SVP on C and H. So were that path's intermediates, and the reactants' complex and the deepest one where the potential binds them by over 34 kJ/mol, in one whole spin. That functional also gave the harmonic vibrations (by finite differences), the dipoles, the Mayer bond orders and the Hirshfeld charges, whose free atoms are spherical, spin-restricted Hartree–Fock ones.", "energies": "Single points on those structures in def2-TZVPD, with no counterpoise correction. ωB97M-V is the main method, and each molecule has the spin that is lowest in it. Open shells are unrestricted, and so is a singlet saddle, pair's complex or molecule with a partly filled d shell, where ωB97X-D3(BJ) finds that lower. Those states were tested for stability only in that functional, from which the others start. The d⁰ molecules of Cr, Ru and Os were tested too, unless a doubt says otherwise, but are taken as open shells only where all four functionals prefer that by 8 kJ/mol or more, since exact exchange favours it. Other singlet molecules are restricted and untested. r²SCAN has no exact exchange, and usually puts barriers too low. Spin–orbit coupling is left out, but for the levels of free O, OH and halogen atoms, which are from separate first-order PBE0 runs in our DFT code.", "thermal_terms": "Ideal gases at 1 bar, of rigid rotors with unscaled harmonic vibrations, each in one conformer. The entropy of modes under about 100 cm⁻¹ is damped by Grimme's formula. All the methods share these terms.", "rates": "Transition-state theory from the free reactants over each saddle, with Eckart's tunnelling. That is in series with their meeting, as hard spheres 5 Å across, and with the products' parting, by detailed balance with such a meeting (or for a single product, with its falling apart at kT/h). They're forward rates, in the limit of high pressure, with any complex in a steady state. An error of 10 kJ/mol changes one eightfold at 300 °C. The shared entropies' error can be tenfold too, and isn't in the spread."}, "known_errors": ["Against measurements on small molecules, ωB97M-V missed three of our five marks. Its reaction enthalpies are off by 7 kJ/mol on average (8%) in 27 cases with no transition metal, which passed, and by 20 (24%) in 14 with one, which missed. Its 16 rates of abstraction are off threefold on average, which passed. Its 12 other rates are off twentyfold, and their changes between like cases by 106%, which missed. The worst are its only two of transition metals: Ti(NMe2)4 with NH3 is ten million times too slow, for no known reason, and Fe(CO)4 with H2, which changes spin, 20,000 times too fast. Its 20 activation energies are off by 7 kJ/mol (42%), which missed. In that order CCSD(T), which lacks that Ti case, is off by 6%, 16%, elevenfold, eightfold and 21%. Four more cases have no calculated rate. Nearly all the rates are of silanes and germanes, and none is of Mo, W, Ru, Rh or Ir, nor of an exchange between centres, a silylation, an addition to an oxo or a transfer of O.", "In 47 random cases with a rate, most of them small, a separate search from other random starts gave one over ten times higher in 1 (2%), by 300,000 times, and over ten times lower in 2.", "DFT refines only the potential's lowest saddle for a stage, unless that fails. "], "molecules": {"Cu(iPr-amd)": {"spin": "singlet", "reacting_bonds": ["C–H 1.10 Å, order 0.97"], "charges_e": ["Cu +0.36", "C -0.13"], "dipole_D": 0.46, "symmetry_number": 2}, "Cl": {"spin": "doublet", "dipole_D": 0.0, "symmetry_number": 1}, "Cu(CH3CH(CH2)NC(CH3)NCH(CH3)CH3)": {"spin": "doublet", "charges_e": ["Cu +0.43"], "dipole_D": 2.92, "symmetry_number": 1}, "HCl": {"spin": "singlet", "reacting_bonds": ["Cl–H 1.28 Å, order 0.99"], "charges_e": ["Cl -0.13"], "dipole_D": 1.26, "symmetry_number": 1}}, "of_which_zero_point_kJ_mol": -15.3, "reaction_entropy_at_298_K_J_mol_K": 16.7, "paths": [{"whole_spin": "doublet", "tries": 88, "path": "The lowest found. A lower one may exist.", "stages": [{"no_barrier": "On the potential the free products can fall together into the reactants' complex with no barrier. ωB97X-D3(BJ) single points at 17 places on that approach, from +4 to -314 kJ/mol over those molecules in their lowest spins, show none over 4 kJ/mol, though one between two of them wouldn't show, and that functional and basis tend to bind more than ωB97M-V does."}], "lowest_complexes_found": [{"what": "the reactants' complex", "enthalpy_over_the_free_reactants_at_298_K_kJ_mol": {"ωB97M-V": -323.3, "PW6B95-D3(BJ)": -331.6, "PBE0-D3(BJ)": -341.7, "r²SCAN-D4": -378.1, "range": "54.8 kJ/mol, 16% of their mean size", "signs": "agree"}, "entropy_at_298_K_J_mol_K": -113.1, "parting": ["C–H 1.10 Å, order 0.96"], "forming": ["Cl–H 3.51 Å, order 0.00"], "other_bonds_between_the_two": ["Cu–Cl 2.12 Å, order 0.98"], "charge_on_the_first_reactants_atoms_e": 0.43, "spin_on_them": 0.93}]}], "rates": {"no_saddle": "The methods enter only by the reaction's free energy, so their agreement says nothing of the rate's error.", "°C": [100, 200, 300, 400], "log10_rate_constant_cm3_per_molecule_and_s": {"hard spheres": [-9.4, -9.3, -9.3, -9.3]}, "ωB97M-V_log10_chance_per_collision": [0.0, 0.0, 0.0, 0.0], "ωB97M-V_limited_at_300_°C_by": "the reactants' meeting, so this is only a ceiling, and the need to line up can make the real rate far lower"}, "doubts": ["Some of these results are doubtful; see the notes after them."], "notes_on_the_results": {"doubts": ["At 100 °C and 1 bar a complex's free energy in ωB97M-V is 241 kJ/mol under both the free reactants' and the products'. So once collisions have cooled it the pair can be held there, and the products may come far more slowly than this rate, which counts only free reactants."]}, "run_times": ["search over shapes, conformers and spins, with the learned potential OrbMol-v2, 2 runs (27 to 28 atoms): 116 to 133 s each on 16 vCPUs (AMD EPYC).", "ωB97X-D3(BJ) relaxations and vibrations, and single points in four functionals, in PySCF, 3 runs (27 to 28 atoms): 2,602 to 4,356 s each on 16 vCPUs (AMD EPYC, Intel Xeon).", "ωB97X-D3(BJ) relaxations and vibrations, and single points in four functionals, in PySCF, 2 runs (1 to 2 atoms): 4 to 8 s each on 4 vCPUs (AMD EPYC).", "search over shapes, conformers and spins, with the learned potential OrbMol-v2 (2 atoms): 10 s on 4 vCPUs (AMD EPYC).", "search for a reaction's path, with the learned potential OrbMol-v2 (29 atoms): 1,349 s on 16 vCPUs (AMD EPYC).", "ωB97X-D3(BJ) single points along a path, in PySCF (29 atoms): 2,119 s on 16 vCPUs (AMD EPYC).", "ωB97X-D3(BJ) relaxation of a complex, its vibrations, and single points in four functionals, in PySCF (29 atoms): 4,273 s on 16 vCPUs (AMD EPYC)."]}